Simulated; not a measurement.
{"series": "Local modes of C_O–Ti_Hf in Hf₀.₅Zr₀.₅O₂ in hafnia's polar orthorhombic form, with Hf and Zr in alternate (001) planes, by charge", "what_changes": "the charge", "about": "These values are gathered from the members' own records, and the series may have further members that aren't given here. A pair of members is compared in the methods that have both. The methods disagree on it if two put it in opposite orders, each by more than any stated margin, and it's otherwise too close to tell if one is within that margin. Signs are counted likewise. A percentage is null where the mean size is within the margin. Agreement between methods doesn't show that they're right.", "quantities": [{"quantity": "the harmonic wavenumber of the highest local vibrational mode of the defect's light atoms and their neighbours, in cm⁻¹", "methods_and_checks": ["Plane-wave PAW DFT in VASP, by finite displacements, in cells of 64 to 224 sites. Each method relaxes the defect itself, on one fixed lattice. A mode counts as local only outside the host's phonon bands, so a defect with none may still vibrate faster than one whose mode lies in a gap between them. Another method's value is for the mode that is highest in r²SCAN, though it may not be that method's own highest. It's r²SCAN's value times their ratio, which may be from a smaller cell or fewer k-points. A small v is a vacancy. For modes of heavier atoms, r²SCAN passed a check against 45 measured lines in semiconductors, with none in an oxide. It found no mode for one. Its harmonic values of the rest were 2.0% off on average and 9% at worst, and its changes between defects in one host were 8% off, with the right sign in 269 of the 270 that were over 3%. HSE06 was about 2% off, and PBEsol and RPBE 3 to 4% too low."], "members": [{"member": "-2", "note": "In r²SCAN it lies 12% above the host's phonon bands. The light atom with the largest share is C (79%), which is nearest to Ti at 1.88 Å and Zr at 2.16 Å.", "r²SCAN": 874.0, "HSE06": 898.0, "PBEsol": 845.0, "RPBE": 859.0}, {"member": "+2", "note": "In r²SCAN it lies 22% above the host's phonon bands. The light atom with the largest share is C (72%), which is nearest to O at 1.46 Å and O at 1.47 Å.", "r²SCAN": 953.0, "HSE06": 998.0, "PBEsol": 954.0, "RPBE": 939.0}], "agreement": {"margin": 10.0, "all methods": {"on_each_member's_sign": {"agree": 2, "disagree": 0}, "on_each_pair's_order": {"agree": 1, "disagree": 0}}, "HSE06 against r²SCAN": {"on_each_member's_sign": {"agree": 2, "disagree": 0}, "on_each_pair's_order": {"agree": 1, "disagree": 0}, "mean_difference": 34.5, "mean_absolute_difference_as_percent_of_the_mean_size": 3.8, "mean_absolute_difference_in_changes_between_members_as_percent_of_their_mean_size": 26.6}, "PBEsol against r²SCAN": {"on_each_member's_sign": {"agree": 2, "disagree": 0}, "on_each_pair's_order": {"agree": 1, "disagree": 0}, "mean_difference": -14.0, "mean_absolute_difference_as_percent_of_the_mean_size": 1.6, "mean_absolute_difference_in_changes_between_members_as_percent_of_their_mean_size": 38.0}, "RPBE against r²SCAN": {"on_each_member's_sign": {"agree": 2, "disagree": 0}, "on_each_pair's_order": {"agree": 1, "disagree": 0}, "mean_difference": -14.5, "mean_absolute_difference_as_percent_of_the_mean_size": 1.6, "mean_absolute_difference_in_changes_between_members_as_percent_of_their_mean_size": 1.3}}}]}